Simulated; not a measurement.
{"material": "I4/mmm Pt₂Si(112) on Pnma Ca₃AsN(100)", "family": "metals on semiconductors and insulators", "design": {"substrate": "Ca3AsN", "film": "Pt2Si", "fit": 1}, "method": "One abrupt interface between two stoichiometric slabs in vacuum, at 0 K, with the film strained to the substrate. Each crystal was relaxed beforehand in r²SCAN+rVV10 in VASP. The learned potential PET-MAD ranked its faces and endings, and with D3 chose the arrangement, and but for a ferromagnet set the film's thinning and inner displacements and each slab's far face, which DFT holds as they are. r²SCAN+rVV10 in our DFT code (PAW, 480 eV, dipole correction) relaxed up to 6 Å on each side of the interface, and the same atoms of each slab alone, for up to three pairs of endings. The values are those of the pair with the highest work of separation less what its two cuts cost in the potential. Band edges are those of the unstrained bulk crystals in HSE06, plus any spin–orbit shift from r²SCAN in VASP, lined up by the atoms' potentials in each slab's middle, and followed to the interface along any field there.", "check_against_measurements": {"summary": "The barriers were compared with published measurements on 249 pairs, whatever face was measured and with a pair's two barriers related by its measured gap, and were 0.45 eV off for electrons and 0.53 for holes (root mean square), with the largest misses on wide gaps. Their differences between two substrates under one metal beat predicting none, though for electrons only narrowly without the gaps of over 5 eV, but those between two metals on one substrate didn't: they were 0.44 eV off against 0.38, though 70% of those measured at 0.2 eV or more had the right sign. The works were compared with those of 62 pairs, mostly from liquid drops on ceramics or glass and then raised by 28% (the median by which the solid metals' calculated surface energies exceed their liquids' measured surface tensions), and were 0.76 J/m² too high on average, most of all on nitrides, SiC and diamond, and their differences were worse than predicting none (1.04 against 0.54 J/m²). The dipole is unchecked. Where two metals' barriers were calculated to differ by 0.65 eV or more, the measured difference was typically a third of that, so a ranking of metals is the calculation's, and may not hold in real contacts. The 25 electron barriers that were calculated at 0.6 eV or less, with 1.5 eV or more for holes, were 0.5 eV too low on average. About a fifth of the library was added after this comparison: most of its magnets, ordered alloys and semimetals, every crystal of over 24 atoms, and those with Pr, Nd or a noble gas. Eleven electron barriers with those metals, seven of them Cr's, were then 0.77 eV off, or 0.43 without Cr on BN, which was 2.2 eV too low. Three more were stopped unfinished.", "properties": {"electron barrier": {"bar": "missed, with an error in a change of substrate of 0.63 eV, against a bar of 0.40 and 1.31 for predicting no change", "least_change_taken_as_resolved": "0.65 eV"}, "hole barrier": {"bar": "missed, with an error in a change of substrate of 0.80 eV, against a bar of 0.40 and 1.71 for predicting no change", "least_change_taken_as_resolved": "0.8 eV"}}, "failed": {"a barrier's change between two metals on one substrate": "an error of 0.44 eV, against a bar of 0.40 and 0.38 for predicting no change", "work of separation": "an error in a change of 1.04 J/m², against a bar of 0.45 and 0.54 for predicting no change"}}, "warnings": ["Nothing tests whether the two crystals would react, or whether this interface could be grown. Other faces, endings or oxygen contents can give very different values."], "caution": "Some of these results are doubtful; see the notes after them.", "substrate": {"formula": "Ca3AsN", "space_group": "Pnma", "lattice_lengths_A": [6.69, 9.496, 6.699], "face": "(100)", "cells_in_the_ending": 1, "outer_planes_before_relaxing": "Ca, Ca at 0.4 Å, Ca₂As₂N₂ at 1.9 Å", "hse06_gap_eV": 1.63, "spin_orbit_coupling_included": true, "bare_ionisation_energy_eV": 2.24, "bare_electron_affinity_eV": 0.61}, "film": {"formula": "Pt2Si", "space_group": "I4/mmm", "lattice_lengths_A": [3.938, 3.938, 5.954], "face": "(112)", "cells_in_the_ending": 1, "outer_planes_before_relaxing": "Pt₂Si, Pt₂Si at 2.0 Å", "bare_work_function_eV": 5.41}, "fit": "3 cells of Pt₂Si(112) on 1 of Ca₃AsN(100), with [1-31] along [001], in 63.6 Å² and 124 atoms; the film is strained by −1.7% and −5.0% in the plane and +3.7% along its normal", "values": {"electron_barrier_eV": 1.49, "hole_barrier_eV": 0.14, "work_of_separation_J_per_m2": 1.81, "shortest_distance_across_A": 2.0, "interface_dipole_eV": 3.32}, "standard_errors": {"work_of_separation_J_per_m2": 0.04, "electron_barrier_eV": 0.2, "hole_barrier_eV": 0.2, "interface_dipole_eV": 0.02, "shortest_distance_across_A": 0.01}, "definitions": {"electron_barrier_eV": "The substrate's conduction edge less the Fermi level.", "hole_barrier_eV": "The Fermi level less the substrate's valence edge.", "work_of_separation_J_per_m2": "The energy to part the interface into two relaxed slabs, with the film still strained.", "shortest_distance_across_A": "The shortest distance between an atom of the substrate and one of the film.", "interface_dipole_eV": "How far joining raises the film's levels against the substrate's, from where a common vacuum level puts them.", "standard_errors": "Rough allowances for tied endings, a field in a slab or charge in r²SCAN's bands. They aren't statistical, and leave out the method's own error."}, "search": ["the learned potential PET-MAD, with D3's dispersion, relaxed 48 placings of 2 pairs of endings, and has a work of separation of 2.03 J/m² for this one", "Ca₃AsN ends, before relaxing and in one cell of its face, in Ca, Ca at 0.4 Å, Ca₂As₂N₂ at 1.9 Å", "Pt₂Si ends, before relaxing and in one cell of its face, in Pt₂Si, Pt₂Si at 2.0 Å"], "other_endings": ["in the same DFT with Ca₃AsN ending in Ca₂, Ca₂As₂N₂ at 1.5 Å, Ca₂ at 2.9 Å, which ranks 0.02 J/m² behind: electron barrier 1.46 eV, hole barrier 0.17 eV, dipole +3.35 eV and work of separation 1.72 J/m²", "another pair of endings ties with the first, in this ranking or in the potential's alone, so its values could have come first"], "bonding": "shortest distance across 2.00 Å (Pt–N, the film's atom first); contacts within 1.17 times their covalent radii and 0.7 Å of both atoms' shortest: Pt–N 3.1 per nm² at 2.00–2.05 Å, Pt–As 1.6 per nm² at 2.53 Å, Pt–Ca 12.6 per nm² at 2.84–3.60 Å, Si–Ca 7.9 per nm² at 3.03–3.29 Å", "structure": {"cell_A": [[6.699, 0.0, 0.0], [0.0, 9.496, 0.0], [0.0, 0.0, 48.0]], "symbols": "Ca Ca As Ca N N Ca As Ca Ca Ca Ca As Ca N N Ca As Ca Ca Ca Ca As Ca N N Ca As Ca Ca Ca Ca As Ca N N Ca As Ca Ca Ca Ca As Ca N N Ca As Ca Ca Ca Ca As Ca N N Ca As Ca Ca Ca Ca As Ca N N Ca As Ca Ca Pt Pt Si Pt Pt Si Pt Pt Si Pt Pt Si Pt Pt Si Pt Pt Si Pt Pt Si Pt Pt Si Pt Pt Si Pt Pt Si Pt Pt Si Pt Pt Si Pt Pt Si Pt Pt Si Pt Pt Si Pt Pt Si Pt Pt Si Pt Pt Si", "substrate_atoms": 70, "positions_from_the_learned_potential_A": [[5.58, 0.0, 6.56], [1.18, 4.77, 6.64], [0.07, 2.32, 7.96], [3.47, 7.12, 7.77], [3.09, 4.74, 7.77], [3.67, 9.48, 7.7], [3.21, 2.33, 7.74], [0.0, 7.12, 7.99], [5.18, 4.61, 9.16], [4.99, 0.15, 9.57], [1.87, 4.86, 9.75], [1.65, 9.38, 9.36], [3.35, 2.38, 11.06], [6.5, 7.11, 11.1], [6.66, 4.75, 11.15], [0.01, 9.49, 11.16], [0.23, 2.37, 11.14], [3.33, 7.18, 11.18], [4.82, 4.58, 12.59], [4.82, 0.17, 12.59], [1.48, 4.92, 12.99], [1.48, 9.33, 12.99], [6.69, 2.37, 14.38], [3.58, 7.12, 14.44], [3.35, 4.75, 14.46], [3.35, 0.0, 14.46], [3.12, 2.37, 14.49], [0.01, 7.12, 14.55], [5.22, 4.58, 15.94], [5.22, 0.17, 15.94], [1.87, 4.92, 16.34], [1.87, 9.33, 16.34], [3.36, 2.37, 17.72], [6.47, 7.12, 17.78], [0.0, 4.75, 17.81], [0.0, 0.0, 17.81], [0.23, 2.37, 17.84], [3.34, 7.12, 17.9], [4.82, 4.58, 19.28], [4.82, 0.17, 19.28], [1.48, 4.92, 19.68], [1.48, 9.33, 19.68], [6.69, 2.37, 21.07], [3.58, 7.12, 21.13], [3.35, 4.75, 21.15], [3.35, 0.0, 21.15], [3.12, 2.37, 21.18], [0.01, 7.12, 21.24], [5.22, 4.58, 22.63], [5.22, 0.17, 22.63], [1.87, 4.92, 23.03], [1.87, 9.33, 23.03], [3.37, 2.37, 24.35], [6.53, 7.12, 24.43], [0.02, 4.76, 24.42], [6.69, 9.49, 24.45], [0.18, 2.37, 24.41], [3.37, 7.12, 24.48], [4.83, 4.69, 25.9], [4.85, 0.04, 26.04], [1.48, 4.79, 26.38], [1.38, 9.37, 26.46], [6.46, 2.48, 27.24], [3.56, 7.16, 28.15], [3.48, 4.75, 27.84], [3.21, 0.01, 27.86], [3.56, 2.28, 28.0], [6.5, 7.05, 27.44], [5.57, 4.61, 29.17], [0.54, 1.41, 29.67], [3.88, 3.38, 41.37], [6.12, 4.97, 41.37], [6.12, 2.59, 41.44], [0.5, 3.39, 39.28], [4.99, 1.82, 39.28], [2.75, 2.61, 39.38], [3.82, 3.42, 37.22], [6.09, 5.03, 37.22], [6.07, 2.65, 37.23], [0.5, 3.41, 35.17], [4.99, 1.84, 35.16], [2.72, 2.6, 35.07], [3.87, 3.53, 33.16], [6.09, 5.06, 33.27], [6.18, 2.54, 33.1], [0.63, 3.68, 31.37], [4.76, 1.76, 31.19], [2.87, 3.12, 31.09], [6.12, 0.21, 41.37], [1.66, 1.8, 41.37], [1.65, 8.92, 41.44], [2.73, 0.22, 39.28], [0.53, 8.15, 39.28], [4.98, 8.94, 39.38], [6.05, 0.26, 37.22], [1.62, 1.86, 37.22], [1.6, 8.98, 37.23], [2.7, 0.24, 35.12], [0.48, 8.24, 35.18], [4.93, 8.98, 34.98], [6.25, 0.15, 32.98], [1.84, 1.61, 32.85], [1.53, 8.83, 31.81], [3.07, 9.34, 29.92], [0.57, 7.97, 29.68], [5.24, 8.93, 30.83], [1.65, 6.54, 41.37], [3.89, 8.13, 41.37], [3.89, 5.75, 41.44], [4.97, 6.56, 39.28], [2.76, 4.99, 39.28], [0.51, 5.78, 39.38], [1.59, 6.59, 37.22], [3.86, 8.19, 37.22], [3.84, 5.81, 37.23], [4.89, 6.64, 35.17], [2.73, 5.03, 35.16], [0.49, 5.85, 35.18], [1.6, 6.78, 33.11], [3.73, 8.47, 32.78], [3.83, 5.97, 33.04], [5.32, 6.65, 31.25], [2.33, 4.68, 29.48], [0.98, 6.0, 31.0]], "relaxed_positions_A": [[5.58, 0.0, 6.56], [1.18, 4.77, 6.64], [0.07, 2.32, 7.96], [3.47, 7.12, 7.77], [3.09, 4.74, 7.77], [3.67, 9.48, 7.7], [3.21, 2.33, 7.74], [0.0, 7.12, 7.99], [5.18, 4.61, 9.16], [4.99, 0.15, 9.57], [1.87, 4.86, 9.75], [1.65, 9.38, 9.36], [3.35, 2.38, 11.06], [6.5, 7.11, 11.1], [6.66, 4.75, 11.15], [0.01, 9.49, 11.16], [0.23, 2.37, 11.14], [3.33, 7.18, 11.18], [4.82, 4.58, 12.59], [4.82, 0.17, 12.59], [1.48, 4.92, 12.99], [1.48, 9.33, 12.99], [6.69, 2.37, 14.38], [3.58, 7.12, 14.44], [3.35, 4.75, 14.46], [3.35, 0.0, 14.46], [3.12, 2.37, 14.49], [0.01, 7.12, 14.55], [5.22, 4.58, 15.94], [5.22, 0.17, 15.94], [1.87, 4.92, 16.34], [1.87, 9.33, 16.34], [3.36, 2.37, 17.72], [6.47, 7.12, 17.78], [0.0, 4.75, 17.81], [0.0, 0.0, 17.81], [0.23, 2.37, 17.84], [3.34, 7.12, 17.9], [4.82, 4.58, 19.28], [4.82, 0.17, 19.28], [1.48, 4.92, 19.68], [1.48, 9.33, 19.68], [6.69, 2.37, 21.07], [3.58, 7.12, 21.13], [3.35, 4.75, 21.15], [3.35, 0.0, 21.15], [3.12, 2.37, 21.18], [0.01, 7.12, 21.24], [5.22, 4.58, 22.63], [5.22, 0.17, 22.63], [1.87, 4.92, 23.03], [1.87, 9.33, 23.03], [3.34, 2.37, 24.42], [6.54, 7.12, 24.41], [0.01, 4.76, 24.45], [6.68, 9.49, 24.48], [0.17, 2.37, 24.41], [3.34, 7.12, 24.57], [4.86, 4.68, 25.92], [4.86, 0.05, 26.03], [1.5, 4.77, 26.34], [1.42, 9.41, 26.4], [6.48, 2.47, 27.28], [3.51, 7.16, 28.06], [3.48, 4.75, 27.89], [3.22, 0.0, 27.9], [3.56, 2.29, 27.98], [6.55, 7.06, 27.47], [5.54, 4.64, 29.21], [0.53, 1.38, 29.69], [3.88, 3.4, 41.42], [6.12, 4.98, 41.43], [6.12, 2.6, 41.49], [0.5, 3.41, 39.34], [4.99, 1.84, 39.33], [2.74, 2.63, 39.43], [3.82, 3.44, 37.27], [6.08, 5.05, 37.27], [6.07, 2.66, 37.28], [0.5, 3.41, 35.2], [4.99, 1.86, 35.2], [2.71, 2.6, 35.11], [3.88, 3.52, 33.19], [6.09, 5.07, 33.28], [6.2, 2.51, 33.16], [0.64, 3.64, 31.41], [4.79, 1.76, 31.25], [2.88, 3.11, 31.1], [6.11, 0.23, 41.42], [1.65, 1.82, 41.43], [1.65, 8.94, 41.49], [2.73, 0.24, 39.34], [0.52, 8.17, 39.33], [4.98, 8.96, 39.43], [6.05, 0.28, 37.27], [1.62, 1.88, 37.27], [1.6, 8.99, 37.28], [2.7, 0.24, 35.17], [0.48, 8.24, 35.23], [4.93, 8.99, 35.05], [6.26, 0.12, 33.02], [1.84, 1.61, 32.92], [1.57, 8.8, 31.83], [3.08, 9.34, 29.94], [0.57, 7.93, 29.73], [5.22, 8.94, 30.87], [1.65, 6.56, 41.42], [3.89, 8.15, 41.43], [3.88, 5.77, 41.49], [4.96, 6.57, 39.34], [2.76, 5.01, 39.33], [0.51, 5.79, 39.43], [1.58, 6.61, 37.27], [3.85, 8.21, 37.27], [3.83, 5.83, 37.28], [4.88, 6.65, 35.19], [2.72, 5.05, 35.2], [0.48, 5.86, 35.22], [1.61, 6.77, 33.16], [3.76, 8.44, 32.88], [3.81, 5.95, 33.05], [5.31, 6.68, 31.31], [2.3, 4.69, 29.49], [0.93, 5.96, 31.07]], "largest_force_eV_per_A": 0.023}, "notes_on_the_results": {"known_limit": "An outer plane is only partly filled on Ca₃AsN(100) (which keeps Ca of a plane of Ca₂). Such a face's bare levels may be far from a real surface's, and so may the line-up where the crystals hardly bond. The crystals have begun to react or mix, which the values include, where atoms have lost at least half of their shortest bonds to their own crystal and are bonded to the other: 1 Ca of Ca₃AsN (from N to Pt). Against measurements of liquid metals on crystals with a gap, this method's works of separation did worse than predicting no change. They are those of ideal, clean faces, and can be many times the measured ones, above all on diamond, SiC and nitrides. Where a line on other endings gives only their values, their warnings weren't printed. Such an ending may have a field, charge in its bands, next to no gap or rearranged atoms, as about half of those in a test of junctions did.", "warnings": ["The Fermi level has reached r²SCAN's own valence band, whose carriers hold it back, so the barriers are less sure. The edges are read just behind the relaxed atoms.", "The interface has rearranged, moving an atom of Ca in Ca₃AsN by 2.0 Å and an atom of Pt in Pt₂Si by 1.6 Å. The work includes that, and another search could end elsewhere."]}, "run_times": ["structure search with the learned potential PET-MAD and D3 (124 atoms): 412 s on 16 vCPUs (Intel Xeon).", "r²SCAN+rVV10 potentials and edges of a bulk crystal in our DFT code (20 atoms): 7 s on 16 vCPUs (AMD EPYC).", "HSE06 band edges of a bulk crystal in our DFT code (20 atoms): 8 s on 60 vCPUs (AMD EPYC).", "r²SCAN+rVV10 relaxation of a slab in our DFT code, 5 runs (54 to 124 atoms): 47 to 1,087 s each on 16 vCPUs (AMD EPYC, Intel Xeon).", "r²SCAN+rVV10 single point of a slab in our DFT code, 5 runs (54 to 124 atoms): 68 to 1,097 s each on 16 vCPUs (AMD EPYC, Intel Xeon)."]}